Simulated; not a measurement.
{"formula": "Ta10Nb3", "space_group": "P-1", "property": "plasma frequency and Fermi velocity", "method": {"name": "r²SCAN", "program": "The DFT code and BoltzTraP2 26.3.1", "known_error": "In our tests on 28 metals, its plasma frequencies missed the measured ones by 13% in the median and were mostly too high, most of all in the magnets Fe and FeSn, at 1.7 and 2.6 times the measured."}, "caution": "Some of these results are doubtful; see the notes after them.", "structure": {"cell": {"a": 5.472, "b": 5.479, "c": 8.105, "alpha": 104.29, "beta": 89.93, "gamma": 95.26}, "sites": [["Ta", "2i", 0.0754, 0.8465, 0.3083], ["Ta", "2i", 0.1547, 0.6908, 0.6143], ["Ta", "2i", 0.3133, 0.3828, 0.2292], ["Ta", "2i", 0.3852, 0.2294, 0.5359], ["Ta", "2i", 0.4567, 0.0838, 0.8467], ["Nb", "1a", 0, 0, 0], ["Nb", "2i", 0.2254, 0.5443, 0.9232]], "relaxed_in": "r²SCAN", "starting_structure": "a guess, made by putting other elements into another crystal's structure, and relaxing or resizing it with learned potentials"}, "values": {"plasma_frequency_eV": null, "rms_fermi_velocity_1e5_m_per_s": null, "resistivity_times_mean_free_path_1e-16_ohm_m2": null}, "ground_state": {"method": "r²SCAN", "program": "dft", "energy_above_hull_meV_per_atom": 5, "magnetic_order": "none"}, "notes_on_the_results": {"notes": ["The sums over the Fermi surface are at 300 K, without spin–orbit coupling. The plasma frequency is Drude's, unscreened. All electrons are taken to have one mean free path λ, which isn't calculated. Correlations that make electrons heavier are left out. The figures below failed a check, so they are only a guide, and aren't given as values.", "The plasma frequency is 6.49 eV at 11° from [01−1], 6.09 at 15° from [011] and 6.05 at 9° from the normal to the bc plane, with a root mean square of 6.21. The root-mean-square velocity is 4.64 × 10⁵ m/s. On their own k-mesh, these sums have 1.24 states per eV and atom at the Fermi level.", "The resistivity times λ is 5.84 × 10⁻¹⁶ Ω m² at 18° from [01−1], 6.57 at 10° from [011] and 6.73 at 13° from the normal to the bc plane, with a harmonic mean of 6.36.", "These figures aren't settled: between the two densest k-meshes that were used, the lowest, the middle and the highest plasma frequency differ by 0.42, 0.42 and 0.35 eV, and their root mean square by 6%.", "These figures fail our check of the slopes at some points, where the interpolated ones are about 11% too shallow."]}, "run_times": {"this_property": ["r²SCAN single point with band energies, 22 runs (13 atoms, 196 k-points): from 13 s (bands at 163 k-points) to 53 s (bands at 1,017 k-points) on 16 vCPUs, summing to 14 min.", "BoltzTraP2, band interpolation and Boltzmann transport, 3 runs (13 atoms, 14 bands): from 3 s (163 irreducible k-points) to 15 s (1,226 irreducible k-points) on 4 vCPUs (AMD EPYC), summing to 22 s.", "BoltzTraP2, band interpolation and Boltzmann transport, 2 runs (13 atoms, 14 bands): 34 s (3,674 irreducible k-points) and 4.6 min (10,167 irreducible k-points) on 32 vCPUs (AMD EPYC).", "Together these used 6.5 vCPU-hours."]}}